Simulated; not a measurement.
{"reaction": "Ni(dmap)2 + OH → Ni(CH3N(CH2)CH2CH(CH3)O)(dmap) + H2O", "what": "Abstraction in the gas: OH takes H from C.", "abbreviations": {"dmap": "1-dimethylamino-2-propoxide, C5H12NO"}, "about": "One reaction of two uncharged molecules in the gas. The first is a precursor for atomic layer or chemical vapour deposition, a fragment of one or the product of its earlier exchanges, and the other a co-reactant, etchant, by-product or radical that it may meet. Such reactions run where doses overlap, and are only analogues of those on a surface. The reaction was listed by rule, so the same pair may react faster in another way, and its molecules may never have been made. Each is taken as a monomer, though some, such as BH3 and many of Al's, dimerise. Formulas show which atoms are joined, and no multiple bonds.", "method": {"program": "PySCF 2.15.1, in Gaussian basis sets with density fitting. Elements beyond Kr have scalar-relativistic core potentials, and lighter ones no relativity.", "search": "The learned potential OrbMol-v2 searched each molecule's shapes, conformers and spins. It sought the path from random guesses with the bonds half made, and by drawing the free molecules together, and followed each saddle down on both sides. Isomers of one complex are taken to interconvert freely.", "structures": "The lowest few forms of each molecule and the lowest path's saddles were relaxed in ωB97X-D3(BJ), in def2-TZVP with def2-SVP on C and H. So were that path's intermediates, and the reactants' complex and the deepest one where the potential binds them by over 34 kJ/mol, in one whole spin. That functional also gave the harmonic vibrations (by finite differences), the dipoles, the Mayer bond orders and the Hirshfeld charges, whose free atoms are spherical, spin-restricted Hartree–Fock ones. A structure that is marked as repeated is ωB97X-V's instead, as are its vibrations.", "energies": "Single points on those structures in def2-TZVPD, with no counterpoise correction. ωB97M-V is the main method, and each molecule has the spin that is lowest in it. Open shells are unrestricted, and so is a singlet saddle, pair's complex or molecule with a partly filled d shell, where ωB97X-D3(BJ) finds that lower. Those states were tested for stability only in that functional, from which the others start. The d⁰ molecules of Cr, Ru and Os were tested too, unless a doubt says otherwise, but are taken as open shells only where all four functionals prefer that by 8 kJ/mol or more, since exact exchange favours it. Other singlet molecules are restricted and untested. r²SCAN has no exact exchange, and usually puts barriers too low. Spin–orbit coupling is left out, but for the levels of free O, OH and halogen atoms, which are from separate first-order PBE0 runs in our DFT code.", "thermal_terms": "Ideal gases at 1 bar, of rigid rotors with unscaled harmonic vibrations, each in one conformer. The entropy of modes under about 100 cm⁻¹ is damped by Grimme's formula. All the methods share these terms.", "rates": "Transition-state theory from the free reactants over each saddle, with Eckart's tunnelling. That is in series with their meeting, as hard spheres 5 Å across, and with the products' parting, by detailed balance with such a meeting (or for a single product, with its falling apart at kT/h). They're forward rates, in the limit of high pressure, with any complex in a steady state. An error of 10 kJ/mol changes one eightfold at 300 °C. The shared entropies' error can be tenfold too, and isn't in the spread."}, "known_errors": ["Against measurements on small molecules, ωB97M-V missed three of our five marks. Its reaction enthalpies are off by 7 kJ/mol on average (8%) in 27 cases with no transition metal, which passed, and by 20 (24%) in 14 with one, which missed. Its 16 rates of abstraction are off threefold on average, which passed. Its 12 other rates are off twentyfold, and their changes between like cases by 106%, which missed. The worst are its only two of transition metals: Ti(NMe2)4 with NH3 is ten million times too slow, for no known reason, and Fe(CO)4 with H2, which changes spin, 20,000 times too fast. Its 20 activation energies are off by 7 kJ/mol (42%), which missed. In that order CCSD(T), which lacks that Ti case, is off by 6%, 16%, elevenfold, eightfold and 21%. Four more cases have no calculated rate. Nearly all the rates are of silanes and germanes, and none is of Mo, W, Ru, Rh or Ir, nor of an exchange between centres, a silylation, an addition to an oxo or a transfer of O.", "In 47 random cases with a rate, most of them small, a separate search from other random starts gave one over ten times higher in 1 (2%), by 300,000 times, and over ten times lower in 2.", "DFT refines only the potential's lowest saddle for a stage, unless that fails. "], "molecules": {"Ni(dmap)2": {"spin": "singlet", "other_spins_over_it_kJ_mol": {"triplet": {"ωB97M-V": 12.9, "PW6B95-D3(BJ)": 12.9, "PBE0-D3(BJ)": 5.3, "r²SCAN-D4": 21.1}}, "reacting_bonds": ["C–H 1.10 Å, order 0.96"], "charges_e": ["Ni +0.17", "C -0.05"], "dipole_D": 0.41, "symmetry_number": 2}, "OH": {"spin": "doublet", "dipole_D": 1.75, "symmetry_number": 1}, "Ni(CH3N(CH2)CH2CH(CH3)O)(dmap)": {"repeated": "So it was repeated in ωB97X-V, which gave any structure and vibrations here. ", "spin": "doublet", "charges_e": ["Ni +0.27"], "dipole_D": 2.62, "symmetry_number": 1}, "H2O": {"spin": "singlet", "reacting_bonds": ["O–H 0.96 Å, order 1.00"], "dipole_D": 2.05, "symmetry_number": 2}}, "reaction_enthalpy_at_298_K_kJ_mol": {"ωB97M-V": -108.2, "PW6B95-D3(BJ)": -122.2, "PBE0-D3(BJ)": -130.6, "r²SCAN-D4": -145.0, "range": "36.8 kJ/mol, 29% of their mean size", "signs": "agree"}, "of_which_zero_point_kJ_mol": -6.4, "reaction_entropy_at_298_K_J_mol_K": 32.7, "ωB97M-V_reaction_free_energy_at_1_bar_kJ_mol": {"100 °C": -120.0, "200 °C": -122.7, "300 °C": -125.4, "400 °C": -128.0}, "paths": [{"whole_spin": "doublet", "tries": 224, "path": "The lowest found. A lower one may exist.", "stages": [{"repeated": "So it was repeated in ωB97X-V, which gave any structure and vibrations here. ", "saddle_between": "the reactants' complex and the products' complex, by descents on the potential, whose saddle is like this one", "imaginary_mode_cm-1": "334i", "enthalpy_over_the_free_reactants_at_298_K_kJ_mol": {"ωB97M-V": -34.0, "PW6B95-D3(BJ)": -58.1, "PBE0-D3(BJ)": -59.6, "r²SCAN-D4": -109.2, "range": "75.2 kJ/mol, 115% of their mean size", "signs": "agree"}, "of_which_zero_point_kJ_mol": -1.7, "entropy_at_298_K_J_mol_K": -138.0, "parting": ["C–H 1.17 Å, order 0.77"], "forming": ["O–H 1.64 Å, order 0.19"], "other_bonds_between_the_two": ["Ni–O 1.85 Å, order 0.68"], "charge_on_the_first_reactants_atoms_e": 0.22, "spin_on_them": 0.92, "structure_Å": "Ni 0.00 0.00 0.00; C 1.25 2.12 -3.10; H 1.80 1.95 -4.04; H 1.97 2.38 -2.32; H 0.56 2.97 -3.24; C 0.46 0.87 -2.66; H 1.15 0.00 -2.59; O -0.23 1.09 -1.51; C -0.55 0.53 -3.85; H -0.01 0.57 -4.81; H -1.33 1.31 -3.82; N -1.14 -0.75 -3.71; C -0.37 -1.91 -4.11; H -1.06 -2.73 -4.39; H 0.23 -2.24 -3.24; H 0.28 -1.66 -4.96; C -2.10 -0.97 -2.69; H -2.73 -1.84 -2.92; H -1.44 -1.26 -1.77; H -2.69 -0.07 -2.49; C 0.46 -1.02 3.90; H 0.08 -2.05 3.97; H 1.56 -1.07 3.78; H 0.22 -0.49 4.84; C -0.16 -0.34 2.68; H -1.27 -0.29 2.86; O 0.13 -1.03 1.51; C 0.35 1.09 2.52; H 1.46 1.06 2.53; H 0.02 1.79 3.31; N -0.06 1.59 1.18; C 0.81 2.70 0.75; H 0.75 3.54 1.47; H 0.48 3.03 -0.25; H 1.85 2.35 0.68; C -1.46 2.05 1.18; H -1.59 2.92 1.85; H -2.12 1.24 1.53; H -1.74 2.32 0.16; O -0.01 -1.55 -1.01; H 0.00 -2.23 -0.33"}], "lowest_complexes_found": [{"what": "the reactants' complex", "enthalpy_over_the_free_reactants_at_298_K_kJ_mol": {"ωB97M-V": -136.7, "PW6B95-D3(BJ)": -140.1, "PBE0-D3(BJ)": -140.4, "r²SCAN-D4": -186.3, "range": "49.6 kJ/mol, 33% of their mean size", "signs": "agree"}, "entropy_at_298_K_J_mol_K": -147.6, "parting": ["C–H 1.10 Å, order 0.94"], "forming": ["O–H 2.36 Å, order 0.02"], "other_bonds_between_the_two": ["Ni–O 1.95 Å, order 0.78"], "charge_on_the_first_reactants_atoms_e": 0.31, "spin_on_them": 0.76}]}], "rates": {"°C": [100, 200, 300, 400], "log10_rate_constant_cm3_per_molecule_and_s": {"ωB97M-V": [-9.4, -9.9, -10.3, -10.7], "PW6B95-D3(BJ)": [-9.3, -9.2, -9.2, -9.3], "PBE0-D3(BJ)": [-9.3, -9.2, -9.2, -9.3], "r²SCAN-D4": [-9.3, -9.2, -9.2, -9.1], "range": [0.1, 0.7, 1.1, 1.6]}, "ωB97M-V_log10_chance_per_collision": [-0.2, -0.7, -1.2, -1.5], "ωB97M-V_limited_at_300_°C_by": "a saddle", "ωB97M-V_tunnelling_factor_at_the_highest_saddle": [1.0, 1.0, 1.0, 1.0]}, "doubts": ["Some of these results are doubtful; see the notes after them."], "notes_on_the_results": {"doubts": ["Ni(CH3N(CH2)CH2CH(CH3)O)(dmap) mixes spins (⟨S²⟩ is 1.05 in ωB97M-V, for 0.75), so one determinant describes it poorly, and nothing was projected out.", "Its highest saddle lies below the free reactants in electronic energy, where transition-state theory overstates the rate. No barrier was sought on the way into the complex before it."]}, "run_times": ["search over shapes, conformers and spins, with the learned potential OrbMol-v2, 2 runs (38 to 39 atoms): 266 to 388 s each on 16 vCPUs (AMD EPYC).", "ωB97X-D3(BJ) relaxations and vibrations, and single points in four functionals, in PySCF (39 atoms): 8,293 s on 32 vCPUs (AMD EPYC).", "search over shapes, conformers and spins, with the learned potential OrbMol-v2, 2 runs (2 to 3 atoms): 9 to 13 s each on 4 vCPUs (Intel Xeon).", "ωB97X-D3(BJ) relaxations and vibrations, and single points in four functionals, in PySCF, 2 runs (2 to 3 atoms): 7 to 18 s each on 4 vCPUs (AMD EPYC).", "ωB97X-D3(BJ) relaxations and vibrations, and single points in four functionals, in PySCF (38 atoms): 26,664 s on 16 vCPUs (AMD EPYC).", "search for a reaction's path, with the learned potential OrbMol-v2, 2 runs (41 atoms): 2,303 to 2,427 s each on 16 vCPUs (AMD EPYC).", "ωB97X-D3(BJ) saddle search and vibrations, and single points in four functionals, in PySCF (41 atoms): 19,782 s on 32 vCPUs (AMD EPYC).", "ωB97X-V saddle search and vibrations, and single points in four functionals, in PySCF (41 atoms): 34,712 s on 32 vCPUs (Intel Xeon).", "ωB97X-D3(BJ) relaxation of a complex, its vibrations, and single points in four functionals, in PySCF (41 atoms): 12,032 s on 32 vCPUs (AMD EPYC).", "ωB97X-V relaxations and vibrations, and single points in four functionals, in PySCF (38 atoms): 14,177 s on 32 vCPUs (AMD EPYC)."]}